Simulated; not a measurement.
{"film": "amorphous In–Ga–Zn oxide (In:Ga:Zn = 3:1:2)", "defect": "one added O", "series": "Added O atoms in amorphous In–Ga–Zn oxide (In:Ga:Zn = 3:1:2), from site to site", "method": "Plane-wave PAW DFT in our DFT code, at the one k-point (¼, ¼, ¼) and at the film's own fixed lattice. r²SCAN found the structures, with the middle of a smooth cutoff at 330 eV in the searches and then at 540 eV. HSE06, DD-PBE0 and HISS are single points at those structures, at 510 eV. DD-PBE0 has 1/ε∞ = 0.26 of exact exchange, by the film's calculated ε∞, and HISS is a double range-separated hybrid. An even number of electrons was relaxed without spin, and then tested for a lower magnetic state in r²SCAN, but in the hybrids only at a peroxide's saddles with a narrow gap. \"HSE06, relaxed\" is no single point, but has each structure converged again in HSE06. At each charge DFT relaxed starting structures about the site. Where a first round of those gave a form of the wanted sort, with an even number of electrons, a learned potential proposed more. The lowest form of that sort was taken, which needn't be the lowest in the cell. Where hops were searched, it then settled, step by step, into any lower minimum that it reaches with its charge kept, either over less than 0.2 eV or, if that minimum is no hop away, by a way no higher than its lowest hop. The film wasn't annealed about it. At −2 the added O is an oxide ion like the rest, and is taken to be the one that is left over when all O are matched to the perfect film's sites by the least movement. At 0 two O are bonded, as a peroxide. The first starts lay within about 3.5 Å of the chosen O, and were followed wherever they relaxed to. The charge −1, which has one hole within 4.2 Å of the added O, was searched from their forms. A single hole counts as trapped if two atoms have at least 0.45 of its spin in r²SCAN, by Hirshfeld's moments. r²SCAN tends to spread a hole, and to distort the film too little about it. It may find none where a hybrid would, and the hybrids' single points may bind one too weakly. That, or a missed form, would make the correlation energy U too low. So a hole was also relaxed in HSE06 directly, with the metals pushed back from one O near the defect, and the spin set there. It began from r²SCAN's lowest minimum, or from the form with no hole, and r²SCAN's starts may include its result. In \"HSE06, relaxed\", levels and comparisons between sites take the lower of the two forms, unless that hole went over 4.2 Å away. Where it's over 0.1 eV the lower, those comparisons leave out the other methods' values that involve this charge, as a film's means always do. They leave out those values in every method where HSE06's hole didn't stay at the defect, and r²SCAN's lies over 0.2 eV above one that spread or went elsewhere. A hop moves the defect by over 1.5 Å, or changes which anions are bonded to each other. It keeps its charge all the way, and in r²SCAN has a barrier back of at least 0.15 eV. Ways on which the charge leaves for a band weren't aimed at, and don't count. An oxide ion often moves by pushing on the next, so any O within 3 Å of it may make that move. But where the spare's own place moves no more than 1.5 Å, it's called a rearrangement, and isn't ranked among the ion's hops. A peroxide's paths were searched without spin, so a lower one on which its two holes part would be missed. A hop's barrier is r²SCAN's highest saddle over the start, with no zero-point energy or correction for images. Where it has several, those within 0.1 eV of that one were tested too, and some lower ones, as where its prefactor is large. So was every saddle at which a peroxide's bond is over 1.6 Å long, or shared with a third O, as the hybrids raise those. Its rate adds the waiting time over any of them that lengthens the wait by a quarter or more in some method. An untested one may still be the slowest. A rate is along that one way, and counts no time in any minimum but the start. A hop's end may fall further. A single hop may be undone, so these aren't the activation energies of diffusion. Climbing-image nudged elastic bands (NEBs) ran towards the likeliest neighbouring minima. A saddle was sought at each hump, and any that converged was relaxed down both sides, until saddles, or NEBs with no hump, joined the two ends, or a few rounds had run. The lowest hops found are given, with each sort of end in turn. Rates are from harmonic transition-state theory with quantum modes and no thermal expansion, times Skodje and Truhlar's tunnelling factor for a parabolic barrier. A prefactor is one saddle's rate divided by exp(−barrier/kT), so it includes the zero-point energy, which the barrier leaves out. Every method's rate has r²SCAN's prefactor, in which any other mode within 15 cm⁻¹ of zero counts as 15. The modes are the whole cell's, at the lower cutoff. Structures and charges are r²SCAN's. A way that was still unjoined after a few rounds of NEBs was dropped, unless those put it under every joined hop, in which case more were run. In, Ga and Zn count as bonded to O, F or N within 2.65, 2.35 and 2.5 Å, and to Cl within 0.35 more. Two anions are bonded within 2.1 Å, or 2.3 with Cl. A metal's count of O leaves out an added O₂. Its bond to O is broken or made if it passes that length by 0.15 Å on both sides.", "film's_making": "The film is modelled by 7 cubic, periodic and stoichiometric cells of 168 atoms, with no surface and no hydrogen of their own. A learned potential cooled each from a melt, at 10 K/ps from 1,900 to 700 K, at no pressure. 1 more of this film's cells was dropped for beginning to crystallise. r²SCAN relaxed the cells to zero pressure, though a cube keeps a shear stress of about 1 GPa, and aged them: it put a vacancy (neutral, and +2) or a proton at each O, or a hydride beside each metal atom, relaxed, undid that and relaxed again, and kept any form that was over 0.04 eV lower with no O–O or metal–metal bond. A wider search can still find lower ones. A sputtered or ALD film isn't made so, and its structure may differ.", "known_errors": "At 14 sites of seven such defects in two compositions, r²SCAN's search was repeated with about twice the starts and paths. Two, of F and Cl in an O's place, found lower starts and hadn't ended. Of the others' 14 lowest barriers, eight stayed within 0.05 eV, and six fell, by 3 to 23%, so a lower hop is often missed. Converged again in cells four times as large, in r²SCAN at the lower cutoff, 13 barriers moved by 0.06 eV (root mean square; 4% of their mean), and one of them by about 20%. Another, which moves 26 atoms, didn't converge there. At the same structures, 94 r²SCAN barriers, none of them O₂'s, differed in VASP by 0.05 eV (root mean square; 4% of their mean), and the oxide ion's by 9%. Against the RPA at the same structures, 131 barriers of F, Cl, N₂ and the oxide ion differed by 8% in r²SCAN, 4% in HSE06, 5% in DD-PBE0 and 14% in HISS (root mean squares, over their mean of 1.3 eV). But 31 of a peroxide were on average 5% under the RPA's in r²SCAN, and 28% over it in HSE06, 33% in DD-PBE0 and 55% in HISS. These defects' prefactors weren't tested, and nor was the harmonic approximation.", "lab_check": "We know of no measured barrier or rate that is surely this defect's, so these values are unchecked.", "cell": {"atoms": "In36 Ga12 Zn24 O96", "side_Å": 12.89, "film's_density_g/cm³": 6.19}, "site": "cell 7, site 147, an O that was chosen at random, apart from its cell's others", "charges": [{"charge": "−2", "start": {"it_is": "an oxide ion", "its_anions": [{"atom": "O", "its_metals_(and_how_many_O_each_has)": "Zn at 1.86 Å (4 O), Zn at 1.89 Å (5 O), Zn at 1.90 Å (4 O)", "Bader_charge_e": -1.25}]}, "other_charges'_lowest_forms,_with_electrons_at_the_conduction_edge": {"0": {"away_Å": 7.3, "over_this_start,_with_that_move_but_no_barrier_eV": {"r²SCAN": 1.48, "HSE06": 1.76, "DD-PBE0": 2.45, "HISS": 2.7, "HSE06, relaxed": 1.8}}, "−1": {"away_Å": 0.1, "over_this_start,_with_that_move_but_no_barrier_eV": {"r²SCAN": 0.72, "HSE06": 1.27, "DD-PBE0": 1.62, "HISS": 1.77, "HSE06, relaxed": 1.25}}}, "search": "22 relaxations at neighbouring places, 14 NEBs and 13 saddles, some of which may be the same", "hops": [{"hop": "the spare oxide ion moves on", "the_spare's_place_moves,_whichever_O_takes_it,_by_Å": 3.91, "saddles_on_the_way": 2, "film's_change": {"furthest_move": "O by 2.21 Å", "move_over_0.5_Å": "3 O", "bonds_broken": "2 In–O, 1 Ga–O and 1 Zn–O", "bonds_made": "3 In–O, 1 Ga–O and 2 Zn–O"}, "saddle": {"its_unstable_mode_moves_most": "O", "moving_O's_metals": "Zn at 1.93 Å (4 O), In at 2.16 Å (5 O), In at 2.23 Å (6 O)", "atoms_within_3.5_Å_of_the_moving_O_xyz": "O 0.00 0.00 0.00; Zn 1.27 -1.07 -0.97; In -2.04 -0.63 -0.34; In 1.53 0.95 1.31; Ga 0.31 -2.11 1.40; O 0.20 -2.61 -0.40; Zn 0.09 2.54 -1.02; O 0.31 2.61 1.02; O -2.52 0.67 1.11; O 1.05 -0.64 2.56; O 2.75 -0.86 0.46; Zn -1.63 2.32 1.09; O 1.22 1.79 -2.33; O -2.09 -1.92 -1.97", "imaginary_wavenumber_cm⁻¹": 130}, "end": {"it_is": "an oxide ion", "its_anions": [{"atom": "O", "its_metals_(and_how_many_O_each_has)": "Zn at 1.92 Å (4 O), Zn at 2.02 Å (4 O), In at 2.23 Å (6 O), In at 2.28 Å (6 O)", "Bader_charge_e": -1.31}]}, "end_over_the_start_eV": {"r²SCAN": 0.95, "HSE06": 1.01, "DD-PBE0": 1.01, "HISS": 1.04, "HSE06, relaxed": 0.96}, "barrier_eV": {"r²SCAN": 1.38, "HSE06": 1.44, "DD-PBE0": 1.45, "HISS": 1.53, "HSE06, relaxed": 1.41}, "barrier's_range_across_methods": {"eV": 0.16, "percent_of_their_mean": 11}, "zero-point_change_eV": -0.02, "other_saddles_that_slow_it": [{"over_r²SCAN's_highest_eV": {"r²SCAN": -0.06, "HSE06": -0.02, "DD-PBE0": -0.02, "HISS": 0.03}, "imaginary_wavenumber_cm⁻¹": 127, "zero-point_change_eV": -0.02, "prefactor_THz": {"100 °C": 18.0, "250 °C": 17.0, "400 °C": 17.0}}], "rates": {"100 °C": {"prefactor_THz": 18.0, "log10_of_the_rate_per_second": {"r²SCAN": -5.4, "HSE06": -6.4, "DD-PBE0": -6.5, "HISS": -8.0, "HSE06, relaxed": -5.9}, "range_in_decades": 2.6}, "250 °C": {"prefactor_THz": 18.0, "log10_of_the_rate_per_second": {"r²SCAN": -0.1, "HSE06": -0.8, "DD-PBE0": -0.9, "HISS": -2.0, "HSE06, relaxed": -0.5}, "range_in_decades": 1.9}, "400 °C": {"prefactor_THz": 18.0, "log10_of_the_rate_per_second": {"r²SCAN": 2.8, "HSE06": 2.2, "DD-PBE0": 2.2, "HISS": 1.3, "HSE06, relaxed": 2.5}, "range_in_decades": 1.5}}, "notes": ["Its rates count the other saddle given too, while the barrier and the prefactor beside them are those of r²SCAN's highest alone. A height over it is from single points at both saddles, as the search left them, with spin tested only at a narrow gap. Relaxed HSE06 takes HSE06's."]}, {"hop": "the spare oxide ion moves on", "the_spare's_place_moves,_whichever_O_takes_it,_by_Å": 2.91, "saddles_on_the_way": 1, "film's_change": {"furthest_move": "O by 2.91 Å", "move_over_0.5_Å": "9 O and 2 Zn", "bonds_broken": "3 In–O and 1 Zn–O", "bonds_made": "8 In–O and 2 Zn–O"}, "saddle": {"its_unstable_mode_moves_most": "O", "moving_O's_metals": "Zn at 2.01 Å (4 O), Zn at 2.05 Å (5 O), In at 2.24 Å (6 O), In at 2.46 Å (7 O)", "atoms_within_3.5_Å_of_the_moving_O_xyz": "O 0.00 0.00 0.00; Zn -0.94 -1.57 0.82; Zn 0.95 0.71 1.68; In 1.36 1.50 -0.96; In -0.74 -0.82 -2.20; Zn 2.26 -1.20 -0.57; O 1.33 -0.25 -2.27; O 2.62 0.44 0.46; O -0.55 0.01 2.76; O -0.66 -2.61 -0.84; O -2.61 -0.56 0.93; O -1.64 1.36 -2.10; O 1.04 2.79 0.94; In -3.04 0.61 -0.68", "imaginary_wavenumber_cm⁻¹": 83}, "end": {"it_is": "an oxide ion", "its_anions": [{"atom": "O", "its_metals_(and_how_many_O_each_has)": "Zn at 2.13 Å (5 O), In at 2.22 Å (6 O), In at 2.23 Å (6 O), In at 2.30 Å (7 O)", "Bader_charge_e": -1.3}]}, "end_over_the_start_eV": {"r²SCAN": 1.13, "HSE06": 1.12, "DD-PBE0": 1.12, "HISS": 1.16, "HSE06, relaxed": 1.12}, "barrier_eV": {"r²SCAN": 1.45, "HSE06": 1.44, "DD-PBE0": 1.43, "HISS": 1.45, "HSE06, relaxed": 1.44}, "barrier's_range_across_methods": {"eV": 0.02, "percent_of_their_mean": 2}, "zero-point_change_eV": -0.01, "rates": {"100 °C": {"prefactor_THz": 4.9, "log10_of_the_rate_per_second": {"r²SCAN": -6.9, "HSE06": -6.7, "DD-PBE0": -6.6, "HISS": -6.9, "HSE06, relaxed": -6.8}, "range_in_decades": 0.3}, "250 °C": {"prefactor_THz": 5.1, "log10_of_the_rate_per_second": {"r²SCAN": -1.3, "HSE06": -1.1, "DD-PBE0": -1.1, "HISS": -1.3, "HSE06, relaxed": -1.2}, "range_in_decades": 0.2}, "400 °C": {"prefactor_THz": 5.2, "log10_of_the_rate_per_second": {"r²SCAN": 1.8, "HSE06": 2.0, "DD-PBE0": 2.0, "HISS": 1.8, "HSE06, relaxed": 1.9}, "range_in_decades": 0.2}}}], "barriers_of_the_other_hops_that_were_found,_in_r²SCAN_at_the_lower_cutoff_eV": [1.71], "notes": ["In r²SCAN, HSE06 and relaxed HSE06, another charge's lowest form lies under the top of every hop that was found, so it may sooner change its charge. Doing so in place may take more."]}, {"charge": "0", "start": {"it_is": "a peroxide ion", "bonds": ["O–O at 1.478 Å"], "its_anions": [{"atom": "O", "its_metals_(and_how_many_O_each_has)": "Zn at 2.16 Å (4 O), In at 2.21 Å (6 O), In at 2.40 Å (6 O)", "Bader_charge_e": -0.7}, {"atom": "O", "its_metals_(and_how_many_O_each_has)": "In at 2.12 Å (5 O), In at 2.25 Å (6 O)", "Bader_charge_e": -0.7}]}, "other_charges'_lowest_forms,_with_electrons_at_the_conduction_edge": {"−1": {"away_Å": 7.3, "over_this_start,_with_that_move_but_no_barrier_eV": {"r²SCAN": -0.76, "HSE06": -0.49, "DD-PBE0": -0.82, "HISS": -0.93, "HSE06, relaxed": -0.55}}, "−2": {"away_Å": 7.3, "over_this_start,_with_that_move_but_no_barrier_eV": {"r²SCAN": -1.48, "HSE06": -1.76, "DD-PBE0": -2.45, "HISS": -2.7, "HSE06, relaxed": -1.8}}}, "search": "36 relaxations at neighbouring places, 14 NEBs and 16 saddles, some of which may be the same", "hops": [{"hop": "the O–O bond passes to another pair of O", "saddles_on_the_way": 1, "film's_change": {"furthest_move": "O by 1.74 Å", "move_over_0.5_Å": "1 O and 1 In", "bonds_broken": "1 In–O and 1 Zn–O", "bonds_made": "1 In–O and 1 Zn–O"}, "saddle": {"its_unstable_mode_moves_most": "O", "bonds": ["O–O at 1.919 Å"], "its_anions": [{"atom": "O", "its_metals_(and_how_many_O_each_has)": "Ga at 1.98 Å (4 O), Zn at 2.04 Å (5 O), In at 2.15 Å (5 O), Zn at 2.44 Å (6 O)", "Bader_charge_e": -1.02}, {"atom": "O", "its_metals_(and_how_many_O_each_has)": "Zn at 2.23 Å (5 O), In at 2.34 Å (6 O), In at 2.46 Å (6 O)", "Bader_charge_e": -0.67}], "moving_O's_metals": "Zn at 2.23 Å (5 O), In at 2.34 Å (6 O), In at 2.46 Å (6 O)", "atoms_within_3.5_Å_of_the_moving_O_xyz": "O 0.00 0.00 0.00; O 1.32 -0.10 -1.39; O -0.93 0.20 1.96; Zn 1.34 -1.77 -0.22; In -2.01 0.61 -1.04; In -1.45 -1.67 1.07; Zn 0.54 2.20 -1.07; O 2.15 -0.94 1.45; O -1.45 2.38 0.06; O 1.55 2.42 0.60; O -0.25 -3.01 0.02; O -1.38 -1.19 -2.43; O -0.72 1.57 -2.51; O -3.03 -1.07 -0.31; Zn 2.77 1.10 1.33; In 0.26 -0.23 -3.26; In -0.13 2.82 1.72; In 0.70 -0.56 3.21", "imaginary_wavenumber_cm⁻¹": 328}, "end": {"it_is": "a peroxide ion", "bonds": ["O–O at 1.507 Å"], "its_anions": [{"atom": "O", "its_metals_(and_how_many_O_each_has)": "Ga at 2.01 Å (4 O), Zn at 2.08 Å (5 O), In at 2.19 Å (5 O)", "Bader_charge_e": -0.79}, {"atom": "O", "its_metals_(and_how_many_O_each_has)": "Zn at 2.06 Å (6 O), Zn at 2.41 Å (5 O), In at 2.49 Å (6 O)", "Bader_charge_e": -0.66}]}, "end_over_the_start_eV": {"r²SCAN": 0.92, "HSE06": 0.97, "DD-PBE0": 0.97, "HISS": 1.05, "HSE06, relaxed": 0.95}, "barrier_eV": {"r²SCAN": 1.45, "HSE06": 1.89, "DD-PBE0": 1.92, "HISS": 2.18, "HSE06, relaxed": 1.89}, "barrier's_range_across_methods": {"eV": 0.73, "percent_of_their_mean": 39}, "zero-point_change_eV": -0.06, "rates": {"100 °C": {"prefactor_THz": 240.0, "log10_of_the_rate_per_second": {"r²SCAN": -5.2, "HSE06": -11.1, "DD-PBE0": -11.6, "HISS": -15.0, "HSE06, relaxed": -11.2}, "range_in_decades": 9.8}, "250 °C": {"prefactor_THz": 180.0, "log10_of_the_rate_per_second": {"r²SCAN": 0.3, "HSE06": -3.9, "DD-PBE0": -4.2, "HISS": -6.7, "HSE06, relaxed": -4.0}, "range_in_decades": 7.0}, "400 °C": {"prefactor_THz": 160.0, "log10_of_the_rate_per_second": {"r²SCAN": 3.3, "HSE06": 0.1, "DD-PBE0": -0.2, "HISS": -2.1, "HSE06, relaxed": 0.0}, "range_in_decades": 5.4}}, "notes": ["At the saddle, in HISS, it's at least partly spin-polarised, though the structure was found without spin."]}], "barriers_of_the_other_hops_that_were_found,_in_r²SCAN_at_the_lower_cutoff_eV": [1.6, 1.64, 1.68, 1.93, 1.99, 2.44], "notes": ["r²SCAN's search found a way at about 1.40 eV on which its charge or spin doesn't stay in place, and which isn't counted.", "In r²SCAN, HSE06, DD-PBE0, HISS and relaxed HSE06, another charge's lowest form lies under the top of every hop that was found, so it may sooner change its charge in a film that has free electrons. Doing so in place may take more."]}], "note_on_the_runs": "A run of rough relaxations has up to four, with the time of all and the steps of the longest.", "run_times": ["rough r²SCAN relaxations of a search, in our DFT code, 15 runs (169 atoms): 361 to 1,910 s each on 4 vCPUs (AMD EPYC, Intel Xeon).", "rough r²SCAN bands, with their saddles and descents, in our DFT code, 28 runs (169 atoms): 358 to 10,307 s each on 4 vCPUs (AMD EPYC, Intel Xeon).", "r²SCAN saddle search and single point, in our DFT code, 3 runs (169 atoms): 318 to 714 s each on 8 vCPUs (AMD EPYC, Intel Xeon).", "single points in HSE06, DD-PBE0, HISS, with the search for lower states, in our DFT code, 5 runs (169 atoms): 41 to 254 s each on one H100.", "HSE06 saddle search and single point, in our DFT code, 2 runs (169 atoms): 45 s each on one H100.", "r²SCAN relaxation and single point, in our DFT code, 3 runs (169 atoms): 474 to 491 s each on 8 vCPUs (Intel Xeon).", "single points in HSE06, DD-PBE0, HISS, with the search for lower states, in our DFT code (169 atoms): 994 s on 16 vCPUs (Intel Xeon).", "HSE06 relaxation and single point, in our DFT code, 3 runs (169 atoms): 26 to 37 s each on one H100.", "the whole cell's rough r²SCAN force constants, by finite differences, in our DFT code, 3 runs (169 atoms): 12,128 to 26,331 s each on 4 vCPUs (AMD EPYC, Intel Xeon).", "HSE06 saddle search and single point, in our DFT code (169 atoms): 2,372 s on 16 vCPUs (Intel Xeon).", "the whole cell's rough r²SCAN force constants, by finite differences, in our DFT code, 3 runs (169 atoms): 201 to 231 s each on one H100.", "single points in r²SCAN, HSE06, DD-PBE0, HISS, with the search for lower states, in our DFT code, 2 runs (169 atoms): 41 to 44 s each on one H100."]}